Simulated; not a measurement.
{"formula": "FrAgThS3", "space_group": "Cmcm", "property": "orbital make-up of the electronic states", "method": {"name": "r²SCAN+rVV10, with Löwdin's projections of the states", "program": "our DFT code", "known_error": "In our tests on 61 crystals, our DFT code and VASP agreed within 0.05 eV on a centre and 1 point on a share nine times in ten, but another choice of orbitals often changes a share by 10 to 60% of itself, and typically moves a centre by 0.1 eV, or by 0.3 for an early metal's d and 0.7 for a metal's p."}, "notes": ["Our DFT code projects the states on free atoms' orbitals, made orthogonal by Löwdin's method, and our own script averages over energy, so counts and shares are approximate.", "A shell's centre is the mean energy of the middle 80% of its filled states, over all its element's atoms, and its marks are the means around their 10% and 90% points. Its count includes its share of the bonds, so a formally empty shell has one too.", "Energies are from the valence-band top, and states are counted down to −12 eV, or −17 for Th 6d and S 3p. A shell may have gaps between its marks, so its centre is a mean and needn't be a level. Weight in a distant band can pull a mark far out, and the centre too.", "The shares of the highest filled and the lowest empty state are means over any states that are degenerate with them. Those within 0.3 eV can differ, since a flatter band nearby can outweigh that state.", "In reality the 5f states of Th are much changed by spin–orbit coupling and by correlation, which are left out, so their figures are only a rough guide.", "The rest of the states lies in shells that aren't named, such as most elements' outer s, or in no orbital, as between the atoms. Most metals' empty p shells aren't projected on, so their neighbours' counts and shares take in part of that weight.", "The d shell of Th is wide enough to take in part of the neighbours' states, so its weight in the filled states can be too high.", "The f shell of Th is empty in the free atom, so its count is mixed in from other states, and its weight in the filled states depends much on the projection.", "r²SCAN puts the empty f levels of Th too low, so their share of the lowest empty states can be too high.", "These states are calculated without spin–orbit coupling, which would split Th 5f and Th 6d.", "The remaining notes are on the crystal's structure and ground state.", "Nearly all the compounds of Fr from which the hull is built are copies of like elements' compounds, so a missing competing phase is likelier than usual.", "r²SCAN+rVV10 puts Cu's and Ag's filled d levels too high, so such a compound's gap is typically 0.6 to 1.1 eV too narrow, and can close."], "values": {"filled_shells": {"Ag 4d": {"electrons_per_atom": 9.8, "centre_eV": -3.34, "lower_mark_eV": -4.1, "upper_mark_eV": -1.0}, "Th 6d": {"electrons_per_atom": 2.3, "centre_eV": null, "lower_mark_eV": null, "upper_mark_eV": -1.1}, "Th 5f": {"electrons_per_atom": 0.7, "centre_eV": -1.15, "lower_mark_eV": -4.9, "upper_mark_eV": -0.3}, "S 3p": {"electrons_per_atom": 4.8, "centre_eV": -1.83, "lower_mark_eV": -3.9, "upper_mark_eV": -0.4}}, "shares_within_0.3_eV_of_the_valence_band_top_percent": {"S 3p": 68, "Ag 4d": 21, "Th 5f": 6, "Th 6d": 2, "the rest": 4}, "shares_within_0.3_eV_of_the_conduction_band_bottom_percent": {"Th 6d": 59, "Th 5f": 13, "S 3p": 9, "Ag 4d": 1, "the rest": 18}, "shares_of_the_highest_filled_state_percent": {"S 3p": 72, "Ag 4d": 19, "Th 5f": 3, "Th 6d": 2, "the rest": 4}, "shares_of_the_lowest_empty_state_percent": {"Th 6d": 63, "S 3p": 8, "Ag 4d": 1, "the rest": 27}}, "structure": {"cell": {"a": 4.213, "b": 15.404, "c": 10.75}, "sites": [["Fr", "4c", 0, 0.2587, 0.25], ["Ag", "4c", 0, 0.5423, 0.25], ["Th", "4a", 0, 0, 0], ["S", "4c", 0, 0.9454, 0.25], ["S", "8f", 0, 0.3828, 0.5426]], "relaxed_in": "r²SCAN+rVV10", "starting_structure": "a guess, made by putting other elements into another crystal's structure, with its cell estimated from like compounds, by learned potentials and a fit to DFT's volumes"}, "ground_state": {"method": "r²SCAN+rVV10", "program": "our DFT code", "energy_above_hull_meV_per_atom": 0, "magnetic_order": "none"}, "notes_on_the_results": {"notes": ["Part of Th 6d lies far down, among the s bands, which pull its lower mark down to −11.7 eV, and can pull its centre too, which comes out at −3.52 eV, so neither is given as a value."]}, "run_times": {"this_property": ["Our DFT code, r²SCAN+rVV10 single point with density of states (12 atoms, 108 k-points, 1,176-point k-mesh for the density of states): 33 s on 16 vCPUs (AMD EPYC)."]}}